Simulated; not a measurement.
{"series": "Thermal ALD on RuAl(100) with AlH(CH3)2", "what_changes": "the metal's precursor", "about": "These values are gathered from the members' own records, and the series may have further members that aren't given here. A pair of members is compared in the methods that have both. The methods disagree on it if two put it in opposite orders, each by more than any stated margin, and it's otherwise too close to tell if one is within that margin. Signs are counted likewise. A percentage is null where the mean size is within the margin. Agreement between methods doesn't show that they're right.", "quantities": [{"quantity": "the lowest temperature at which the precursor by itself goes on depositing its metal, or a carbide, nitride, oxide or phosphide of it, in K", "methods_and_checks": ["Our own mean-field simulations of thermal ALD on one face of the film, every 25 °C from 50 to 650 °C, with rate constants from plane-wave DFT: rev-vdW-DF2's structures and vibrations, and each functional's single points. Doses are 10 Pa of the precursor for 2 s and 100 Pa of each co-reactant for 10 s. optB88-vdW is close kin to rev-vdW-DF2, and RPBE has no dispersion, which can give a molecule a false barrier to landing. The model has only the film's own surface and buries free carbon only where a quantity says so, so it can miss the decomposition that ends a real window. It assumes that by-products never return, so that an uphill cycle can run, that a dose of Si or B limits itself, and that just one layer of a compound film can react in a cycle, and mixes freely. It also assumes that H and a co-reactant's own species don't crowd the precursor's, though in DFT's layers they do. Many windows rest on that, so a note gives rev-vdW-DF2's value with shared crowding where it differs. Each cycle has its own list of steps, whose choice can change a carbon-bearing precursor's growth hundreds of times, and decide whether there is any. A full layer can jam, since a step's products need their whole size in it, which can give a false lack of growth. Growth can be very sensitive to those sizes: making one residue 7% smaller cut one cycle's a hundredfold, and giving fragments that differ only in H their own sizes, in place of one, moved some onsets by over 200 K, in several functionals alike. Growth counts as the film's where it's near its composition, the precursor doesn't go on depositing with its residues, and no one foreign solid stays favoured, with over one atom a nm² of its foreign elements on the face, through all the doses (in unlimited growth, the precursor's) of the last cycle, or of most of the last ones where they swing. One usually is after some dose, so a real film may be impure. Growth doesn't count as self-limited where a longer dose of the precursor, or of a co-reactant with Al or Zn, was found to raise the deposit steeply, to several layers. All four functionals put every checked deposition from a halide, a carbonyl or RuO4 too far uphill, by about half of its enthalpy's mean size, so a lack of growth, or etching, may be false even where they agree. This model missed our pass mark against published processes (70% of each outcome right, and temperatures within 50 K, better than guessing their median and 75% in order). So did an earlier version, whose cases guided its changes. It ran at its own doses, on flat faces, and is fitted to no case, but wasn't built blind to any. Growth counted, self-limited or not, at any temperature that the paper tried, unless one foreign solid stayed favoured. The figures are rev-vdW-DF2's. Its new cases are too few for a pass. Of 6 processes that grew the metal, it grew it in 3, but all of those are just old cases with one more dose. In 6 that grew an oxide or a nitride, it grew no metal, but nothing else either. For 7 precursors, its temperatures of decomposition were a mean 219 K from the published ones (42% of the absolute temperature; +162 K with its sign), or 120 K (23%; +40 K) if their carbon can become graphite, against 85 K for guessing their median. Many of the published ones are only upper bounds, and one is disputed. On the old cases, which are no test of the changes, it grew the metal in 19 of the 24 that did (RPBE in 4, and rev-vdW-DF2 in 2 if every adsorbate crowds every other), and wrongly in 3 of the 11 that didn't. It was off by 78 K (16%; +58 K) in 18 lowest reported temperatures of growth, against 47 K for guessing, and by 267 K (50%; +255 K) in 8 of decomposition, or 126 K (24%; +37 K) with graphite, against 86 K. Temperatures outside 50 to 650 °C count as those ends, and without graphite 9 of the 15 precursors didn't decompose below 650 °C. Most of the processes that grew the metal burn the ligands of Ru, Rh or Ir, and none confirms the model's growth from a chloride, or of a silicide or an aluminide. The model also missed our pass mark on published processes for Co, Cu, Ni, Pt, W and four nitrides, with no silicide or aluminide among them. They were listed beforehand, but the model was then changed after runs on closely related cycles, and a few weren't calculated. In rev-vdW-DF2 it grew the metal in 13 of 15 that did (7 if every adsorbate crowds every other, and 4 in RPBE), though two of those were only a Cu precursor's own decomposition. The count stayed at 13 until more of nitrogen's steps were added, which made it 14, but that came after these results had been seen, so the gain is no test. It grew the metal in just 2 of 12 more that had been set aside as poorer tests. It grew a conducting nitride in 2 of 10 that did, and only from 450 °C. Of 28 that gave an oxide, another nitride or nothing, it wrongly grew the conductor in 11 (4 with that crowding), and nothing in 14. With O₂ or O₃ as the only co-reactant, all 12 processes of Co, Cu, Ni and W really gave oxides, but it gave the metal in 7. It was off by a mean 122 K (23% of the absolute temperature; +89 K with its sign) in 11 lowest reported temperatures of growth, most of all on the nitrides, against 79 K for guessing their median. In 11 temperatures of decomposition, many only bounds and none on Cu or Ni, it was off by 264 K (51%; +264 K), or 135 K (26%; +84 K) with graphite, against 66 K. Those figures count as 650 °C the 2 that didn't grow below that, and the 7 that didn't decompose (1 with graphite)."], "members": [{"member": "Ru(C6H6)(chd)", "note": "No temperature can be given in r²SCAN+rVV10 and RPBE. Any metal from the precursor by itself grows at this compound face's rates, though it would soon cover the face, so such growth may be false. The precursor's carbon has no sink in the model's main runs, so any that stays shuts the face, and limits the growth by assumption. A lack of deposition by the precursor alone, or a window's upper end, is therefore no sign that it's stable. In the other limit, if its carbon can also become graphite with no barrier, which may be too easy, the precursor alone first goes on depositing at 475 °C in rev-vdW-DF2. Only bare C atoms and chains become graphite, so any other fragments can jam the face, and delay that by over 100 K.", "rev-vdW-DF2": 873.0, "optB88-vdW": 848.0}, {"member": "Ru(CO)5", "note": "Any metal from the precursor by itself grows at this compound face's rates, though it would soon cover the face, so such growth may be false. The precursor's carbon has no sink in the model's main runs, so any that stays shuts the face, and limits the growth by assumption. A lack of deposition by the precursor alone, or a window's upper end, is therefore no sign that it's stable. In the other limit, if its carbon can also become graphite with no barrier, which may be too easy, the precursor alone first goes on depositing at 425 °C in rev-vdW-DF2. Only bare C atoms and chains become graphite, so any other fragments can jam the face, and delay that by over 100 K.", "rev-vdW-DF2": 698.0, "r²SCAN+rVV10": 773.0, "optB88-vdW": 698.0, "RPBE": 798.0}, {"member": "Ru(EtCp)2", "note": "No temperature can be given in rev-vdW-DF2, r²SCAN+rVV10, optB88-vdW and RPBE. Its outcome depends on steps whose tops weren't found. The precursor's carbon has no sink in the model's main runs, so any that stays shuts the face, and limits the growth by assumption. A lack of deposition by the precursor alone, or a window's upper end, is therefore no sign that it's stable. In the other limit, if its carbon can also become graphite with no barrier, which may be too easy, the precursor alone still stops up to 650 °C in rev-vdW-DF2. Other residues, or fragments that don't reach bare C, can still shut the face, so that is no sign of stability either."}, {"member": "Ru(Me-amd)2(CO)2", "note": "No temperature can be given in RPBE. Its outcome depends on steps whose tops weren't found. Any metal from the precursor by itself grows at this compound face's rates, though it would soon cover the face, so such growth may be false. As the precursor lands, a ligand already lets go of much of its hold on the metal, so its binding includes that, and its first barriers aren't those of the whole molecule. Whether a search finds such a form is partly chance, and can make similar precursors' binding differ by over 2 eV. The precursor's carbon has no sink in the model's main runs, so any that stays shuts the face, and limits the growth by assumption. A lack of deposition by the precursor alone, or a window's upper end, is therefore no sign that it's stable. In the other limit, if its carbon can also become graphite with no barrier, which may be too easy, the precursor alone first goes on depositing at 400 °C in rev-vdW-DF2. Only bare C atoms and chains become graphite, so any other fragments can jam the face, and delay that by over 100 K.", "rev-vdW-DF2": 673.0, "r²SCAN+rVV10": 723.0, "optB88-vdW": 698.0}, {"member": "Ru(acac)2(CO)2", "note": "No temperature can be given in rev-vdW-DF2, r²SCAN+rVV10, optB88-vdW and RPBE. As the precursor lands, a ligand already lets go of much of its hold on the metal, so its binding includes that, and its first barriers aren't those of the whole molecule. Whether a search finds such a form is partly chance, and can make similar precursors' binding differ by over 2 eV. The precursor's carbon has no sink in the model's main runs, so any that stays shuts the face, and limits the growth by assumption. A lack of deposition by the precursor alone, or a window's upper end, is therefore no sign that it's stable. In the other limit, if its carbon can also become graphite with no barrier, which may be too easy, the precursor alone still stops up to 650 °C in rev-vdW-DF2. Other residues, or fragments that don't reach bare C, can still shut the face, so that is no sign of stability either."}, {"member": "Ru(acac)3", "note": "No temperature can be given in rev-vdW-DF2, r²SCAN+rVV10, optB88-vdW and RPBE. The precursor's carbon has no sink in the model's main runs, so any that stays shuts the face, and limits the growth by assumption. A lack of deposition by the precursor alone, or a window's upper end, is therefore no sign that it's stable. In the other limit, if its carbon can also become graphite with no barrier, which may be too easy, the precursor alone still stops up to 650 °C in rev-vdW-DF2. Other residues, or fragments that don't reach bare C, can still shut the face, so that is no sign of stability either. Near or below the simulated amounts of O*, DFT's layers rebuild the face or react, so their saturation is unsure, and a real face may go on reacting."}, {"member": "Ru(chd)(CO)3", "note": "No temperature can be given in RPBE. Any metal from the precursor by itself grows at this compound face's rates, though it would soon cover the face, so such growth may be false. The precursor's carbon has no sink in the model's main runs, so any that stays shuts the face, and limits the growth by assumption. A lack of deposition by the precursor alone, or a window's upper end, is therefore no sign that it's stable. In the other limit, if its carbon can also become graphite with no barrier, which may be too easy, the precursor alone first goes on depositing at 425 °C in rev-vdW-DF2. Only bare C atoms and chains become graphite, so any other fragments can jam the face, and delay that by over 100 K.", "rev-vdW-DF2": 698.0, "r²SCAN+rVV10": 773.0, "optB88-vdW": 698.0}, {"member": "Ru(dmbd)(CO)3", "note": "No temperature can be given in RPBE. Any metal from the precursor by itself grows at this compound face's rates, though it would soon cover the face, so such growth may be false. The precursor's carbon has no sink in the model's main runs, so any that stays shuts the face, and limits the growth by assumption. A lack of deposition by the precursor alone, or a window's upper end, is therefore no sign that it's stable. In the other limit, if its carbon can also become graphite with no barrier, which may be too easy, the precursor alone first goes on depositing at 425 °C in rev-vdW-DF2. Only bare C atoms and chains become graphite, so any other fragments can jam the face, and delay that by over 100 K.", "rev-vdW-DF2": 698.0, "r²SCAN+rVV10": 773.0, "optB88-vdW": 698.0}, {"member": "Ru(tmm)(CO)3", "note": "With shared crowding, 698 K. Any metal from the precursor by itself grows at this compound face's rates, though it would soon cover the face, so such growth may be false. The precursor's carbon has no sink in the model's main runs, so any that stays shuts the face, and limits the growth by assumption. A lack of deposition by the precursor alone, or a window's upper end, is therefore no sign that it's stable. In the other limit, if its carbon can also become graphite with no barrier, which may be too easy, the precursor alone first goes on depositing at 400 °C in rev-vdW-DF2. Only bare C atoms and chains become graphite, so any other fragments can jam the face, and delay that by over 100 K.", "rev-vdW-DF2": 673.0, "r²SCAN+rVV10": 698.0, "optB88-vdW": 698.0, "RPBE": 823.0}, {"member": "Ru3(CO)12", "note": "Any metal from the precursor by itself grows at this compound face's rates, though it would soon cover the face, so such growth may be false. The precursor's carbon has no sink in the model's main runs, so any that stays shuts the face, and limits the growth by assumption. A lack of deposition by the precursor alone, or a window's upper end, is therefore no sign that it's stable. In the other limit, if its carbon can also become graphite with no barrier, which may be too easy, the precursor alone first goes on depositing at 425 °C in rev-vdW-DF2. Only bare C atoms and chains become graphite, so any other fragments can jam the face, and delay that by over 100 K.", "rev-vdW-DF2": 698.0, "r²SCAN+rVV10": 773.0, "optB88-vdW": 698.0, "RPBE": 798.0}, {"member": "RuCl4", "note": "Any metal from the precursor by itself grows at this compound face's rates, though it would soon cover the face, so such growth may be false. RuCl3 (which is assumed to be as volatile as RuI3) leaves as fast as its vapour pressure in the model allows at 400 to 600 °C in rev-vdW-DF2; 350 to 600 °C in r²SCAN+rVV10; 425 to 650 °C in optB88-vdW. That rate is an upper bound, and the pressure can be several powers of ten off, so any etching, onset or end of growth there is unsure. Each functional takes free RuCl4 at its own lowest spin, with 0 unpaired electrons in rev-vdW-DF2, but 4 in r²SCAN+rVV10. On the face they all began from rev-vdW-DF2's spin, so one that favours another may bind it too weakly, by up to several tenths of an eV.", "rev-vdW-DF2": 548.0, "optB88-vdW": 548.0, "RPBE": 473.0}, {"member": "RuCp2", "note": "No temperature can be given in rev-vdW-DF2, r²SCAN+rVV10, optB88-vdW and RPBE. The precursor's carbon has no sink in the model's main runs, so any that stays shuts the face, and limits the growth by assumption. A lack of deposition by the precursor alone, or a window's upper end, is therefore no sign that it's stable. In the other limit, if its carbon can also become graphite with no barrier, which may be too easy, the precursor alone first goes on depositing at 525 °C in rev-vdW-DF2. Only bare C atoms and chains become graphite, so any other fragments can jam the face, and delay that by over 100 K."}, {"member": "RuF5", "note": "None up to 923 K in rev-vdW-DF2, r²SCAN+rVV10, optB88-vdW and RPBE. AlF or AlF3 or RuF4 (which is assumed to be as volatile as RhF4) leaves as fast as its vapour pressure in the model allows at 375 °C in rev-vdW-DF2; 175 and 475 to 525 °C in r²SCAN+rVV10; 150 to 175 and 425 °C in optB88-vdW. That rate is an upper bound, and the pressure can be several powers of ten off, so any etching, onset or end of growth there is unsure. Near or below the simulated amounts of F*, DFT's layers rebuild the face or react, so their saturation is unsure, and a real face may go on reacting."}, {"member": "RuH2(PF3)4", "note": "None up to 923 K in RPBE. With shared crowding, 698 K. Any metal from the precursor by itself grows at this compound face's rates, though it would soon cover the face, so such growth may be false. AlF3 leaves as fast as its vapour pressure in the model allows at 425 °C in optB88-vdW. That rate is an upper bound, and the pressure can be several powers of ten off, so any etching, onset or end of growth there is unsure.", "rev-vdW-DF2": 673.0, "r²SCAN+rVV10": 723.0, "optB88-vdW": 798.0}, {"member": "RuO4", "note": "None up to 923 K in rev-vdW-DF2, r²SCAN+rVV10, optB88-vdW and RPBE. Near or below the simulated amounts of O*, DFT's layers rebuild the face or react, so their saturation is unsure, and a real face may go on reacting."}, {"member": "[RuCl2(CO)3]2", "note": "Any metal from the precursor by itself grows at this compound face's rates, though it would soon cover the face, so such growth may be false. The precursor's carbon has no sink in the model's main runs, so any that stays shuts the face, and limits the growth by assumption. A lack of deposition by the precursor alone, or a window's upper end, is therefore no sign that it's stable. In the other limit, if its carbon can also become graphite with no barrier, which may be too easy, the precursor alone first goes on depositing at 475 °C in rev-vdW-DF2. Only bare C atoms and chains become graphite, so any other fragments can jam the face, and delay that by over 100 K.", "rev-vdW-DF2": 748.0, "r²SCAN+rVV10": 798.0, "optB88-vdW": 798.0, "RPBE": 848.0}]}, {"quantity": "the lowest temperature at which one dose of the precursor by itself leaves a C atom a nm² in broken ligands, in K", "methods_and_checks": ["Our own mean-field simulations of thermal ALD on one face of the film, every 25 °C from 50 to 650 °C, with rate constants from plane-wave DFT: rev-vdW-DF2's structures and vibrations, and each functional's single points. Doses are 10 Pa of the precursor for 2 s and 100 Pa of each co-reactant for 10 s. optB88-vdW is close kin to rev-vdW-DF2, and RPBE has no dispersion, which can give a molecule a false barrier to landing. The model has only the film's own surface and buries free carbon only where a quantity says so, so it can miss the decomposition that ends a real window. It assumes that by-products never return, so that an uphill cycle can run, that a dose of Si or B limits itself, and that just one layer of a compound film can react in a cycle, and mixes freely. It also assumes that H and a co-reactant's own species don't crowd the precursor's, though in DFT's layers they do. Many windows rest on that, so a note gives rev-vdW-DF2's value with shared crowding where it differs. Each cycle has its own list of steps, whose choice can change a carbon-bearing precursor's growth hundreds of times, and decide whether there is any. A full layer can jam, since a step's products need their whole size in it, which can give a false lack of growth. Growth can be very sensitive to those sizes: making one residue 7% smaller cut one cycle's a hundredfold, and giving fragments that differ only in H their own sizes, in place of one, moved some onsets by over 200 K, in several functionals alike. Growth counts as the film's where it's near its composition, the precursor doesn't go on depositing with its residues, and no one foreign solid stays favoured, with over one atom a nm² of its foreign elements on the face, through all the doses (in unlimited growth, the precursor's) of the last cycle, or of most of the last ones where they swing. One usually is after some dose, so a real film may be impure. Growth doesn't count as self-limited where a longer dose of the precursor, or of a co-reactant with Al or Zn, was found to raise the deposit steeply, to several layers. All four functionals put every checked deposition from a halide, a carbonyl or RuO4 too far uphill, by about half of its enthalpy's mean size, so a lack of growth, or etching, may be false even where they agree. This model missed our pass mark against published processes (70% of each outcome right, and temperatures within 50 K, better than guessing their median and 75% in order). So did an earlier version, whose cases guided its changes. It ran at its own doses, on flat faces, and is fitted to no case, but wasn't built blind to any. Growth counted, self-limited or not, at any temperature that the paper tried, unless one foreign solid stayed favoured. The figures are rev-vdW-DF2's. Its new cases are too few for a pass. Of 6 processes that grew the metal, it grew it in 3, but all of those are just old cases with one more dose. In 6 that grew an oxide or a nitride, it grew no metal, but nothing else either. For 7 precursors, its temperatures of decomposition were a mean 219 K from the published ones (42% of the absolute temperature; +162 K with its sign), or 120 K (23%; +40 K) if their carbon can become graphite, against 85 K for guessing their median. Many of the published ones are only upper bounds, and one is disputed. On the old cases, which are no test of the changes, it grew the metal in 19 of the 24 that did (RPBE in 4, and rev-vdW-DF2 in 2 if every adsorbate crowds every other), and wrongly in 3 of the 11 that didn't. It was off by 78 K (16%; +58 K) in 18 lowest reported temperatures of growth, against 47 K for guessing, and by 267 K (50%; +255 K) in 8 of decomposition, or 126 K (24%; +37 K) with graphite, against 86 K. Temperatures outside 50 to 650 °C count as those ends, and without graphite 9 of the 15 precursors didn't decompose below 650 °C. Most of the processes that grew the metal burn the ligands of Ru, Rh or Ir, and none confirms the model's growth from a chloride, or of a silicide or an aluminide. The model also missed our pass mark on published processes for Co, Cu, Ni, Pt, W and four nitrides, with no silicide or aluminide among them. They were listed beforehand, but the model was then changed after runs on closely related cycles, and a few weren't calculated. In rev-vdW-DF2 it grew the metal in 13 of 15 that did (7 if every adsorbate crowds every other, and 4 in RPBE), though two of those were only a Cu precursor's own decomposition. The count stayed at 13 until more of nitrogen's steps were added, which made it 14, but that came after these results had been seen, so the gain is no test. It grew the metal in just 2 of 12 more that had been set aside as poorer tests. It grew a conducting nitride in 2 of 10 that did, and only from 450 °C. Of 28 that gave an oxide, another nitride or nothing, it wrongly grew the conductor in 11 (4 with that crowding), and nothing in 14. With O₂ or O₃ as the only co-reactant, all 12 processes of Co, Cu, Ni and W really gave oxides, but it gave the metal in 7. It was off by a mean 122 K (23% of the absolute temperature; +89 K with its sign) in 11 lowest reported temperatures of growth, most of all on the nitrides, against 79 K for guessing their median. In 11 temperatures of decomposition, many only bounds and none on Cu or Ni, it was off by 264 K (51%; +264 K), or 135 K (26%; +84 K) with graphite, against 66 K. Those figures count as 650 °C the 2 that didn't grow below that, and the 7 that didn't decompose (1 with graphite)."], "members": [{"member": "Ru(C6H6)(chd)", "note": "None up to 923 K in RPBE. Perhaps lower in rev-vdW-DF2 and optB88-vdW. Any metal from the precursor by itself grows at this compound face's rates, though it would soon cover the face, so such growth may be false. The precursor's carbon has no sink in the model's main runs, so any that stays shuts the face, and limits the growth by assumption. A lack of deposition by the precursor alone, or a window's upper end, is therefore no sign that it's stable. In the other limit, if its carbon can also become graphite with no barrier, which may be too easy, the precursor alone first goes on depositing at 475 °C in rev-vdW-DF2. Only bare C atoms and chains become graphite, so any other fragments can jam the face, and delay that by over 100 K.", "rev-vdW-DF2": 323.0, "r²SCAN+rVV10": 848.0, "optB88-vdW": 323.0}, {"member": "Ru(CO)5", "note": "None up to 923 K in rev-vdW-DF2, r²SCAN+rVV10, optB88-vdW and RPBE. Any metal from the precursor by itself grows at this compound face's rates, though it would soon cover the face, so such growth may be false. The precursor's carbon has no sink in the model's main runs, so any that stays shuts the face, and limits the growth by assumption. A lack of deposition by the precursor alone, or a window's upper end, is therefore no sign that it's stable. In the other limit, if its carbon can also become graphite with no barrier, which may be too easy, the precursor alone first goes on depositing at 425 °C in rev-vdW-DF2. Only bare C atoms and chains become graphite, so any other fragments can jam the face, and delay that by over 100 K."}, {"member": "Ru(EtCp)2", "note": "None up to 923 K in rev-vdW-DF2, r²SCAN+rVV10, optB88-vdW and RPBE. Its outcome depends on steps whose tops weren't found. The precursor's carbon has no sink in the model's main runs, so any that stays shuts the face, and limits the growth by assumption. A lack of deposition by the precursor alone, or a window's upper end, is therefore no sign that it's stable. In the other limit, if its carbon can also become graphite with no barrier, which may be too easy, the precursor alone still stops up to 650 °C in rev-vdW-DF2. Other residues, or fragments that don't reach bare C, can still shut the face, so that is no sign of stability either."}, {"member": "Ru(Me-amd)2(CO)2", "note": "None up to 923 K in RPBE. Its outcome depends on steps whose tops weren't found. Any metal from the precursor by itself grows at this compound face's rates, though it would soon cover the face, so such growth may be false. As the precursor lands, a ligand already lets go of much of its hold on the metal, so its binding includes that, and its first barriers aren't those of the whole molecule. Whether a search finds such a form is partly chance, and can make similar precursors' binding differ by over 2 eV. The precursor's carbon has no sink in the model's main runs, so any that stays shuts the face, and limits the growth by assumption. A lack of deposition by the precursor alone, or a window's upper end, is therefore no sign that it's stable. In the other limit, if its carbon can also become graphite with no barrier, which may be too easy, the precursor alone first goes on depositing at 400 °C in rev-vdW-DF2. Only bare C atoms and chains become graphite, so any other fragments can jam the face, and delay that by over 100 K.", "rev-vdW-DF2": 523.0, "optB88-vdW": 548.0}, {"member": "Ru(acac)2(CO)2", "note": "Perhaps lower in rev-vdW-DF2, r²SCAN+rVV10, optB88-vdW and RPBE. As the precursor lands, a ligand already lets go of much of its hold on the metal, so its binding includes that, and its first barriers aren't those of the whole molecule. Whether a search finds such a form is partly chance, and can make similar precursors' binding differ by over 2 eV. The precursor's carbon has no sink in the model's main runs, so any that stays shuts the face, and limits the growth by assumption. A lack of deposition by the precursor alone, or a window's upper end, is therefore no sign that it's stable. In the other limit, if its carbon can also become graphite with no barrier, which may be too easy, the precursor alone still stops up to 650 °C in rev-vdW-DF2. Other residues, or fragments that don't reach bare C, can still shut the face, so that is no sign of stability either.", "rev-vdW-DF2": 323.0, "r²SCAN+rVV10": 323.0, "optB88-vdW": 323.0, "RPBE": 323.0}, {"member": "Ru(acac)3", "note": "Perhaps lower in rev-vdW-DF2, r²SCAN+rVV10 and optB88-vdW. The precursor's carbon has no sink in the model's main runs, so any that stays shuts the face, and limits the growth by assumption. A lack of deposition by the precursor alone, or a window's upper end, is therefore no sign that it's stable. In the other limit, if its carbon can also become graphite with no barrier, which may be too easy, the precursor alone still stops up to 650 °C in rev-vdW-DF2. Other residues, or fragments that don't reach bare C, can still shut the face, so that is no sign of stability either. Near or below the simulated amounts of O*, DFT's layers rebuild the face or react, so their saturation is unsure, and a real face may go on reacting.", "rev-vdW-DF2": 323.0, "r²SCAN+rVV10": 323.0, "optB88-vdW": 323.0, "RPBE": 348.0}, {"member": "Ru(chd)(CO)3", "note": "None up to 923 K in rev-vdW-DF2, r²SCAN+rVV10, optB88-vdW and RPBE. Any metal from the precursor by itself grows at this compound face's rates, though it would soon cover the face, so such growth may be false. The precursor's carbon has no sink in the model's main runs, so any that stays shuts the face, and limits the growth by assumption. A lack of deposition by the precursor alone, or a window's upper end, is therefore no sign that it's stable. In the other limit, if its carbon can also become graphite with no barrier, which may be too easy, the precursor alone first goes on depositing at 425 °C in rev-vdW-DF2. Only bare C atoms and chains become graphite, so any other fragments can jam the face, and delay that by over 100 K."}, {"member": "Ru(dmbd)(CO)3", "note": "None up to 923 K in RPBE. Any metal from the precursor by itself grows at this compound face's rates, though it would soon cover the face, so such growth may be false. The precursor's carbon has no sink in the model's main runs, so any that stays shuts the face, and limits the growth by assumption. A lack of deposition by the precursor alone, or a window's upper end, is therefore no sign that it's stable. In the other limit, if its carbon can also become graphite with no barrier, which may be too easy, the precursor alone first goes on depositing at 425 °C in rev-vdW-DF2. Only bare C atoms and chains become graphite, so any other fragments can jam the face, and delay that by over 100 K."}, {"member": "Ru(tmm)(CO)3", "note": "None up to 923 K in RPBE. With shared crowding, 673 K. Any metal from the precursor by itself grows at this compound face's rates, though it would soon cover the face, so such growth may be false. The precursor's carbon has no sink in the model's main runs, so any that stays shuts the face, and limits the growth by assumption. A lack of deposition by the precursor alone, or a window's upper end, is therefore no sign that it's stable. In the other limit, if its carbon can also become graphite with no barrier, which may be too easy, the precursor alone first goes on depositing at 400 °C in rev-vdW-DF2. Only bare C atoms and chains become graphite, so any other fragments can jam the face, and delay that by over 100 K.", "r²SCAN+rVV10": 698.0}, {"member": "Ru3(CO)12", "note": "None up to 923 K in rev-vdW-DF2, r²SCAN+rVV10, optB88-vdW and RPBE. Any metal from the precursor by itself grows at this compound face's rates, though it would soon cover the face, so such growth may be false. The precursor's carbon has no sink in the model's main runs, so any that stays shuts the face, and limits the growth by assumption. A lack of deposition by the precursor alone, or a window's upper end, is therefore no sign that it's stable. In the other limit, if its carbon can also become graphite with no barrier, which may be too easy, the precursor alone first goes on depositing at 425 °C in rev-vdW-DF2. Only bare C atoms and chains become graphite, so any other fragments can jam the face, and delay that by over 100 K."}, {"member": "RuCp2", "note": "None up to 923 K in RPBE. The precursor's carbon has no sink in the model's main runs, so any that stays shuts the face, and limits the growth by assumption. A lack of deposition by the precursor alone, or a window's upper end, is therefore no sign that it's stable. In the other limit, if its carbon can also become graphite with no barrier, which may be too easy, the precursor alone first goes on depositing at 525 °C in rev-vdW-DF2. Only bare C atoms and chains become graphite, so any other fragments can jam the face, and delay that by over 100 K.", "rev-vdW-DF2": 723.0, "r²SCAN+rVV10": 748.0, "optB88-vdW": 623.0}, {"member": "[RuCl2(CO)3]2", "note": "None up to 923 K in rev-vdW-DF2, r²SCAN+rVV10, optB88-vdW and RPBE. Any metal from the precursor by itself grows at this compound face's rates, though it would soon cover the face, so such growth may be false. The precursor's carbon has no sink in the model's main runs, so any that stays shuts the face, and limits the growth by assumption. A lack of deposition by the precursor alone, or a window's upper end, is therefore no sign that it's stable. In the other limit, if its carbon can also become graphite with no barrier, which may be too easy, the precursor alone first goes on depositing at 475 °C in rev-vdW-DF2. Only bare C atoms and chains become graphite, so any other fragments can jam the face, and delay that by over 100 K."}]}, {"quantity": "the lowest temperature at which the precursor by itself goes on depositing if its carbon can also become graphite with no barrier, in K", "methods_and_checks": ["Our own mean-field simulations of thermal ALD on one face of the film, every 25 °C from 50 to 650 °C, with rate constants from plane-wave DFT: rev-vdW-DF2's structures and vibrations, and each functional's single points. Doses are 10 Pa of the precursor for 2 s and 100 Pa of each co-reactant for 10 s. optB88-vdW is close kin to rev-vdW-DF2, and RPBE has no dispersion, which can give a molecule a false barrier to landing. The model has only the film's own surface and buries free carbon only where a quantity says so, so it can miss the decomposition that ends a real window. It assumes that by-products never return, so that an uphill cycle can run, that a dose of Si or B limits itself, and that just one layer of a compound film can react in a cycle, and mixes freely. It also assumes that H and a co-reactant's own species don't crowd the precursor's, though in DFT's layers they do. Many windows rest on that, so a note gives rev-vdW-DF2's value with shared crowding where it differs. Each cycle has its own list of steps, whose choice can change a carbon-bearing precursor's growth hundreds of times, and decide whether there is any. A full layer can jam, since a step's products need their whole size in it, which can give a false lack of growth. Growth can be very sensitive to those sizes: making one residue 7% smaller cut one cycle's a hundredfold, and giving fragments that differ only in H their own sizes, in place of one, moved some onsets by over 200 K, in several functionals alike. Growth counts as the film's where it's near its composition, the precursor doesn't go on depositing with its residues, and no one foreign solid stays favoured, with over one atom a nm² of its foreign elements on the face, through all the doses (in unlimited growth, the precursor's) of the last cycle, or of most of the last ones where they swing. One usually is after some dose, so a real film may be impure. Growth doesn't count as self-limited where a longer dose of the precursor, or of a co-reactant with Al or Zn, was found to raise the deposit steeply, to several layers. All four functionals put every checked deposition from a halide, a carbonyl or RuO4 too far uphill, by about half of its enthalpy's mean size, so a lack of growth, or etching, may be false even where they agree. This model missed our pass mark against published processes (70% of each outcome right, and temperatures within 50 K, better than guessing their median and 75% in order). So did an earlier version, whose cases guided its changes. It ran at its own doses, on flat faces, and is fitted to no case, but wasn't built blind to any. Growth counted, self-limited or not, at any temperature that the paper tried, unless one foreign solid stayed favoured. The figures are rev-vdW-DF2's. Its new cases are too few for a pass. Of 6 processes that grew the metal, it grew it in 3, but all of those are just old cases with one more dose. In 6 that grew an oxide or a nitride, it grew no metal, but nothing else either. For 7 precursors, its temperatures of decomposition were a mean 219 K from the published ones (42% of the absolute temperature; +162 K with its sign), or 120 K (23%; +40 K) if their carbon can become graphite, against 85 K for guessing their median. Many of the published ones are only upper bounds, and one is disputed. On the old cases, which are no test of the changes, it grew the metal in 19 of the 24 that did (RPBE in 4, and rev-vdW-DF2 in 2 if every adsorbate crowds every other), and wrongly in 3 of the 11 that didn't. It was off by 78 K (16%; +58 K) in 18 lowest reported temperatures of growth, against 47 K for guessing, and by 267 K (50%; +255 K) in 8 of decomposition, or 126 K (24%; +37 K) with graphite, against 86 K. Temperatures outside 50 to 650 °C count as those ends, and without graphite 9 of the 15 precursors didn't decompose below 650 °C. Most of the processes that grew the metal burn the ligands of Ru, Rh or Ir, and none confirms the model's growth from a chloride, or of a silicide or an aluminide. The model also missed our pass mark on published processes for Co, Cu, Ni, Pt, W and four nitrides, with no silicide or aluminide among them. They were listed beforehand, but the model was then changed after runs on closely related cycles, and a few weren't calculated. In rev-vdW-DF2 it grew the metal in 13 of 15 that did (7 if every adsorbate crowds every other, and 4 in RPBE), though two of those were only a Cu precursor's own decomposition. The count stayed at 13 until more of nitrogen's steps were added, which made it 14, but that came after these results had been seen, so the gain is no test. It grew the metal in just 2 of 12 more that had been set aside as poorer tests. It grew a conducting nitride in 2 of 10 that did, and only from 450 °C. Of 28 that gave an oxide, another nitride or nothing, it wrongly grew the conductor in 11 (4 with that crowding), and nothing in 14. With O₂ or O₃ as the only co-reactant, all 12 processes of Co, Cu, Ni and W really gave oxides, but it gave the metal in 7. It was off by a mean 122 K (23% of the absolute temperature; +89 K with its sign) in 11 lowest reported temperatures of growth, most of all on the nitrides, against 79 K for guessing their median. In 11 temperatures of decomposition, many only bounds and none on Cu or Ni, it was off by 264 K (51%; +264 K), or 135 K (26%; +84 K) with graphite, against 66 K. Those figures count as 650 °C the 2 that didn't grow below that, and the 7 that didn't decompose (1 with graphite)."], "members": [{"member": "Ru(C6H6)(chd)", "note": "No temperature can be given in r²SCAN+rVV10 and RPBE. Any metal from the precursor by itself grows at this compound face's rates, though it would soon cover the face, so such growth may be false. The precursor's carbon has no sink in the model's main runs, so any that stays shuts the face, and limits the growth by assumption. A lack of deposition by the precursor alone, or a window's upper end, is therefore no sign that it's stable. In the other limit, if its carbon can also become graphite with no barrier, which may be too easy, the precursor alone first goes on depositing at 475 °C in rev-vdW-DF2. Only bare C atoms and chains become graphite, so any other fragments can jam the face, and delay that by over 100 K.", "rev-vdW-DF2": 748.0, "optB88-vdW": 723.0}, {"member": "Ru(CO)5", "note": "Any metal from the precursor by itself grows at this compound face's rates, though it would soon cover the face, so such growth may be false. The precursor's carbon has no sink in the model's main runs, so any that stays shuts the face, and limits the growth by assumption. A lack of deposition by the precursor alone, or a window's upper end, is therefore no sign that it's stable. In the other limit, if its carbon can also become graphite with no barrier, which may be too easy, the precursor alone first goes on depositing at 425 °C in rev-vdW-DF2. Only bare C atoms and chains become graphite, so any other fragments can jam the face, and delay that by over 100 K.", "rev-vdW-DF2": 698.0, "r²SCAN+rVV10": 773.0, "optB88-vdW": 698.0, "RPBE": 798.0}, {"member": "Ru(EtCp)2", "note": "No temperature can be given in rev-vdW-DF2, r²SCAN+rVV10, optB88-vdW and RPBE. Its outcome depends on steps whose tops weren't found. The precursor's carbon has no sink in the model's main runs, so any that stays shuts the face, and limits the growth by assumption. A lack of deposition by the precursor alone, or a window's upper end, is therefore no sign that it's stable. In the other limit, if its carbon can also become graphite with no barrier, which may be too easy, the precursor alone still stops up to 650 °C in rev-vdW-DF2. Other residues, or fragments that don't reach bare C, can still shut the face, so that is no sign of stability either."}, {"member": "Ru(Me-amd)2(CO)2", "note": "No temperature can be given in RPBE. Its outcome depends on steps whose tops weren't found. Any metal from the precursor by itself grows at this compound face's rates, though it would soon cover the face, so such growth may be false. As the precursor lands, a ligand already lets go of much of its hold on the metal, so its binding includes that, and its first barriers aren't those of the whole molecule. Whether a search finds such a form is partly chance, and can make similar precursors' binding differ by over 2 eV. The precursor's carbon has no sink in the model's main runs, so any that stays shuts the face, and limits the growth by assumption. A lack of deposition by the precursor alone, or a window's upper end, is therefore no sign that it's stable. In the other limit, if its carbon can also become graphite with no barrier, which may be too easy, the precursor alone first goes on depositing at 400 °C in rev-vdW-DF2. Only bare C atoms and chains become graphite, so any other fragments can jam the face, and delay that by over 100 K.", "rev-vdW-DF2": 673.0, "r²SCAN+rVV10": 723.0, "optB88-vdW": 698.0}, {"member": "Ru(acac)2(CO)2", "note": "No temperature can be given in rev-vdW-DF2, r²SCAN+rVV10 and optB88-vdW. As the precursor lands, a ligand already lets go of much of its hold on the metal, so its binding includes that, and its first barriers aren't those of the whole molecule. Whether a search finds such a form is partly chance, and can make similar precursors' binding differ by over 2 eV. The precursor's carbon has no sink in the model's main runs, so any that stays shuts the face, and limits the growth by assumption. A lack of deposition by the precursor alone, or a window's upper end, is therefore no sign that it's stable. In the other limit, if its carbon can also become graphite with no barrier, which may be too easy, the precursor alone still stops up to 650 °C in rev-vdW-DF2. Other residues, or fragments that don't reach bare C, can still shut the face, so that is no sign of stability either.", "RPBE": 898.0}, {"member": "Ru(acac)3", "note": "No temperature can be given in rev-vdW-DF2, r²SCAN+rVV10, optB88-vdW and RPBE. With shared crowding, 923 K. The precursor's carbon has no sink in the model's main runs, so any that stays shuts the face, and limits the growth by assumption. A lack of deposition by the precursor alone, or a window's upper end, is therefore no sign that it's stable. In the other limit, if its carbon can also become graphite with no barrier, which may be too easy, the precursor alone still stops up to 650 °C in rev-vdW-DF2. Other residues, or fragments that don't reach bare C, can still shut the face, so that is no sign of stability either. Near or below the simulated amounts of O*, DFT's layers rebuild the face or react, so their saturation is unsure, and a real face may go on reacting."}, {"member": "Ru(chd)(CO)3", "note": "No temperature can be given in RPBE. Any metal from the precursor by itself grows at this compound face's rates, though it would soon cover the face, so such growth may be false. The precursor's carbon has no sink in the model's main runs, so any that stays shuts the face, and limits the growth by assumption. A lack of deposition by the precursor alone, or a window's upper end, is therefore no sign that it's stable. In the other limit, if its carbon can also become graphite with no barrier, which may be too easy, the precursor alone first goes on depositing at 425 °C in rev-vdW-DF2. Only bare C atoms and chains become graphite, so any other fragments can jam the face, and delay that by over 100 K.", "rev-vdW-DF2": 698.0, "r²SCAN+rVV10": 773.0, "optB88-vdW": 698.0}, {"member": "Ru(dmbd)(CO)3", "note": "No temperature can be given in RPBE. Any metal from the precursor by itself grows at this compound face's rates, though it would soon cover the face, so such growth may be false. The precursor's carbon has no sink in the model's main runs, so any that stays shuts the face, and limits the growth by assumption. A lack of deposition by the precursor alone, or a window's upper end, is therefore no sign that it's stable. In the other limit, if its carbon can also become graphite with no barrier, which may be too easy, the precursor alone first goes on depositing at 425 °C in rev-vdW-DF2. Only bare C atoms and chains become graphite, so any other fragments can jam the face, and delay that by over 100 K.", "rev-vdW-DF2": 698.0, "r²SCAN+rVV10": 773.0, "optB88-vdW": 698.0}, {"member": "Ru(tmm)(CO)3", "note": "With shared crowding, 698 K. Any metal from the precursor by itself grows at this compound face's rates, though it would soon cover the face, so such growth may be false. The precursor's carbon has no sink in the model's main runs, so any that stays shuts the face, and limits the growth by assumption. A lack of deposition by the precursor alone, or a window's upper end, is therefore no sign that it's stable. In the other limit, if its carbon can also become graphite with no barrier, which may be too easy, the precursor alone first goes on depositing at 400 °C in rev-vdW-DF2. Only bare C atoms and chains become graphite, so any other fragments can jam the face, and delay that by over 100 K.", "rev-vdW-DF2": 673.0, "r²SCAN+rVV10": 698.0, "optB88-vdW": 698.0, "RPBE": 823.0}, {"member": "Ru3(CO)12", "note": "Any metal from the precursor by itself grows at this compound face's rates, though it would soon cover the face, so such growth may be false. The precursor's carbon has no sink in the model's main runs, so any that stays shuts the face, and limits the growth by assumption. A lack of deposition by the precursor alone, or a window's upper end, is therefore no sign that it's stable. In the other limit, if its carbon can also become graphite with no barrier, which may be too easy, the precursor alone first goes on depositing at 425 °C in rev-vdW-DF2. Only bare C atoms and chains become graphite, so any other fragments can jam the face, and delay that by over 100 K.", "rev-vdW-DF2": 698.0, "r²SCAN+rVV10": 773.0, "optB88-vdW": 698.0, "RPBE": 798.0}, {"member": "RuCp2", "note": "No temperature can be given in RPBE. The precursor's carbon has no sink in the model's main runs, so any that stays shuts the face, and limits the growth by assumption. A lack of deposition by the precursor alone, or a window's upper end, is therefore no sign that it's stable. In the other limit, if its carbon can also become graphite with no barrier, which may be too easy, the precursor alone first goes on depositing at 525 °C in rev-vdW-DF2. Only bare C atoms and chains become graphite, so any other fragments can jam the face, and delay that by over 100 K.", "rev-vdW-DF2": 798.0, "r²SCAN+rVV10": 848.0, "optB88-vdW": 748.0}, {"member": "[RuCl2(CO)3]2", "note": "Any metal from the precursor by itself grows at this compound face's rates, though it would soon cover the face, so such growth may be false. The precursor's carbon has no sink in the model's main runs, so any that stays shuts the face, and limits the growth by assumption. A lack of deposition by the precursor alone, or a window's upper end, is therefore no sign that it's stable. In the other limit, if its carbon can also become graphite with no barrier, which may be too easy, the precursor alone first goes on depositing at 475 °C in rev-vdW-DF2. Only bare C atoms and chains become graphite, so any other fragments can jam the face, and delay that by over 100 K.", "rev-vdW-DF2": 748.0, "r²SCAN+rVV10": 798.0, "optB88-vdW": 798.0, "RPBE": 848.0}], "agreement": {"margin": 25.0, "all methods but RPBE": {"on_each_member's_sign": {"agree": 9, "disagree": 0}, "on_each_pair's_order": {"agree": 8, "disagree": 1, "too_close_to_tell": 27}}, "all methods": {"on_each_member's_sign": {"agree": 9, "disagree": 0}, "on_each_pair's_order": {"agree": 7, "disagree": 1, "too_close_to_tell": 28}}, "optB88-vdW against rev-vdW-DF2": {"on_each_member's_sign": {"agree": 9, "disagree": 0}, "on_each_pair's_order": {"agree": 12, "disagree": 1, "too_close_to_tell": 23}, "mean_difference": 2.78, "mean_absolute_difference_as_percent_of_the_mean_size": 2.7, "mean_absolute_difference_in_changes_between_members_as_percent_of_their_mean_size": 72.7}, "r²SCAN+rVV10 against rev-vdW-DF2": {"on_each_member's_sign": {"agree": 8, "disagree": 0}, "on_each_pair's_order": {"agree": 9, "disagree": 0, "too_close_to_tell": 19}, "mean_difference": 59.4, "mean_absolute_difference_as_percent_of_the_mean_size": 8.4, "mean_absolute_difference_in_changes_between_members_as_percent_of_their_mean_size": 46.0}, "RPBE against rev-vdW-DF2": {"on_each_member's_sign": {"agree": 4, "disagree": 0}, "on_each_pair's_order": {"agree": 2, "disagree": 0, "too_close_to_tell": 4}, "mean_difference": 112.0, "mean_absolute_difference_as_percent_of_the_mean_size": 16.0, "mean_absolute_difference_in_changes_between_members_as_percent_of_their_mean_size": 66.7}}}, {"quantity": "the width of the film's window of self-limited growth up to 400 °C, in K (25 for each temperature in it)", "methods_and_checks": ["Our own mean-field simulations of thermal ALD on one face of the film, every 25 °C from 50 to 650 °C, with rate constants from plane-wave DFT: rev-vdW-DF2's structures and vibrations, and each functional's single points. Doses are 10 Pa of the precursor for 2 s and 100 Pa of each co-reactant for 10 s. optB88-vdW is close kin to rev-vdW-DF2, and RPBE has no dispersion, which can give a molecule a false barrier to landing. The model has only the film's own surface and buries free carbon only where a quantity says so, so it can miss the decomposition that ends a real window. It assumes that by-products never return, so that an uphill cycle can run, that a dose of Si or B limits itself, and that just one layer of a compound film can react in a cycle, and mixes freely. It also assumes that H and a co-reactant's own species don't crowd the precursor's, though in DFT's layers they do. Many windows rest on that, so a note gives rev-vdW-DF2's value with shared crowding where it differs. Each cycle has its own list of steps, whose choice can change a carbon-bearing precursor's growth hundreds of times, and decide whether there is any. A full layer can jam, since a step's products need their whole size in it, which can give a false lack of growth. Growth can be very sensitive to those sizes: making one residue 7% smaller cut one cycle's a hundredfold, and giving fragments that differ only in H their own sizes, in place of one, moved some onsets by over 200 K, in several functionals alike. Growth counts as the film's where it's near its composition, the precursor doesn't go on depositing with its residues, and no one foreign solid stays favoured, with over one atom a nm² of its foreign elements on the face, through all the doses (in unlimited growth, the precursor's) of the last cycle, or of most of the last ones where they swing. One usually is after some dose, so a real film may be impure. Growth doesn't count as self-limited where a longer dose of the precursor, or of a co-reactant with Al or Zn, was found to raise the deposit steeply, to several layers. All four functionals put every checked deposition from a halide, a carbonyl or RuO4 too far uphill, by about half of its enthalpy's mean size, so a lack of growth, or etching, may be false even where they agree. This model missed our pass mark against published processes (70% of each outcome right, and temperatures within 50 K, better than guessing their median and 75% in order). So did an earlier version, whose cases guided its changes. It ran at its own doses, on flat faces, and is fitted to no case, but wasn't built blind to any. Growth counted, self-limited or not, at any temperature that the paper tried, unless one foreign solid stayed favoured. The figures are rev-vdW-DF2's. Its new cases are too few for a pass. Of 6 processes that grew the metal, it grew it in 3, but all of those are just old cases with one more dose. In 6 that grew an oxide or a nitride, it grew no metal, but nothing else either. For 7 precursors, its temperatures of decomposition were a mean 219 K from the published ones (42% of the absolute temperature; +162 K with its sign), or 120 K (23%; +40 K) if their carbon can become graphite, against 85 K for guessing their median. Many of the published ones are only upper bounds, and one is disputed. On the old cases, which are no test of the changes, it grew the metal in 19 of the 24 that did (RPBE in 4, and rev-vdW-DF2 in 2 if every adsorbate crowds every other), and wrongly in 3 of the 11 that didn't. It was off by 78 K (16%; +58 K) in 18 lowest reported temperatures of growth, against 47 K for guessing, and by 267 K (50%; +255 K) in 8 of decomposition, or 126 K (24%; +37 K) with graphite, against 86 K. Temperatures outside 50 to 650 °C count as those ends, and without graphite 9 of the 15 precursors didn't decompose below 650 °C. Most of the processes that grew the metal burn the ligands of Ru, Rh or Ir, and none confirms the model's growth from a chloride, or of a silicide or an aluminide. The model also missed our pass mark on published processes for Co, Cu, Ni, Pt, W and four nitrides, with no silicide or aluminide among them. They were listed beforehand, but the model was then changed after runs on closely related cycles, and a few weren't calculated. In rev-vdW-DF2 it grew the metal in 13 of 15 that did (7 if every adsorbate crowds every other, and 4 in RPBE), though two of those were only a Cu precursor's own decomposition. The count stayed at 13 until more of nitrogen's steps were added, which made it 14, but that came after these results had been seen, so the gain is no test. It grew the metal in just 2 of 12 more that had been set aside as poorer tests. It grew a conducting nitride in 2 of 10 that did, and only from 450 °C. Of 28 that gave an oxide, another nitride or nothing, it wrongly grew the conductor in 11 (4 with that crowding), and nothing in 14. With O₂ or O₃ as the only co-reactant, all 12 processes of Co, Cu, Ni and W really gave oxides, but it gave the metal in 7. It was off by a mean 122 K (23% of the absolute temperature; +89 K with its sign) in 11 lowest reported temperatures of growth, most of all on the nitrides, against 79 K for guessing their median. In 11 temperatures of decomposition, many only bounds and none on Cu or Ni, it was off by 264 K (51%; +264 K), or 135 K (26%; +84 K) with graphite, against 66 K. Those figures count as 650 °C the 2 that didn't grow below that, and the 7 that didn't decompose (1 with graphite)."], "members": [{"member": "Ru(C6H6)(chd)", "note": "Any metal from the precursor by itself grows at this compound face's rates, though it would soon cover the face, so such growth may be false. The precursor's carbon has no sink in the model's main runs, so any that stays shuts the face, and limits the growth by assumption. A lack of deposition by the precursor alone, or a window's upper end, is therefore no sign that it's stable. In the other limit, if its carbon can also become graphite with no barrier, which may be too easy, the precursor alone first goes on depositing at 475 °C in rev-vdW-DF2. Only bare C atoms and chains become graphite, so any other fragments can jam the face, and delay that by over 100 K. No calculated solid limits how fast AlH3 can leave, so that volatility is assumed.", "rev-vdW-DF2": 0.0, "r²SCAN+rVV10": 0.0, "optB88-vdW": 0.0, "RPBE": 0.0}, {"member": "Ru(CO)5", "note": "Any metal from the precursor by itself grows at this compound face's rates, though it would soon cover the face, so such growth may be false. The precursor's carbon has no sink in the model's main runs, so any that stays shuts the face, and limits the growth by assumption. A lack of deposition by the precursor alone, or a window's upper end, is therefore no sign that it's stable. In the other limit, if its carbon can also become graphite with no barrier, which may be too easy, the precursor alone first goes on depositing at 425 °C in rev-vdW-DF2. Only bare C atoms and chains become graphite, so any other fragments can jam the face, and delay that by over 100 K. No calculated solid limits how fast AlH3 can leave, so that volatility is assumed.", "rev-vdW-DF2": 0.0, "r²SCAN+rVV10": 0.0, "optB88-vdW": 0.0, "RPBE": 0.0}, {"member": "Ru(EtCp)2", "note": "Its outcome depends on steps whose tops weren't found. The precursor's carbon has no sink in the model's main runs, so any that stays shuts the face, and limits the growth by assumption. A lack of deposition by the precursor alone, or a window's upper end, is therefore no sign that it's stable. In the other limit, if its carbon can also become graphite with no barrier, which may be too easy, the precursor alone still stops up to 650 °C in rev-vdW-DF2. Other residues, or fragments that don't reach bare C, can still shut the face, so that is no sign of stability either.", "rev-vdW-DF2": 0.0, "r²SCAN+rVV10": 0.0, "optB88-vdW": 0.0, "RPBE": 0.0}, {"member": "Ru(Me-amd)2(CO)2", "note": "Its outcome depends on steps whose tops weren't found. Any metal from the precursor by itself grows at this compound face's rates, though it would soon cover the face, so such growth may be false. As the precursor lands, a ligand already lets go of much of its hold on the metal, so its binding includes that, and its first barriers aren't those of the whole molecule. Whether a search finds such a form is partly chance, and can make similar precursors' binding differ by over 2 eV. The precursor's carbon has no sink in the model's main runs, so any that stays shuts the face, and limits the growth by assumption. A lack of deposition by the precursor alone, or a window's upper end, is therefore no sign that it's stable. In the other limit, if its carbon can also become graphite with no barrier, which may be too easy, the precursor alone first goes on depositing at 400 °C in rev-vdW-DF2. Only bare C atoms and chains become graphite, so any other fragments can jam the face, and delay that by over 100 K. No calculated solid limits how fast AlH3 can leave, so that volatility is assumed.", "rev-vdW-DF2": 0.0, "r²SCAN+rVV10": 0.0, "optB88-vdW": 0.0, "RPBE": 0.0}, {"member": "Ru(acac)2(CO)2", "note": "As the precursor lands, a ligand already lets go of much of its hold on the metal, so its binding includes that, and its first barriers aren't those of the whole molecule. Whether a search finds such a form is partly chance, and can make similar precursors' binding differ by over 2 eV. The precursor's carbon has no sink in the model's main runs, so any that stays shuts the face, and limits the growth by assumption. A lack of deposition by the precursor alone, or a window's upper end, is therefore no sign that it's stable. In the other limit, if its carbon can also become graphite with no barrier, which may be too easy, the precursor alone still stops up to 650 °C in rev-vdW-DF2. Other residues, or fragments that don't reach bare C, can still shut the face, so that is no sign of stability either. No calculated solid limits how fast AlH3 can leave, so that volatility is assumed.", "rev-vdW-DF2": 0.0, "r²SCAN+rVV10": 0.0, "optB88-vdW": 0.0, "RPBE": 0.0}, {"member": "Ru(acac)3", "note": "The precursor's carbon has no sink in the model's main runs, so any that stays shuts the face, and limits the growth by assumption. A lack of deposition by the precursor alone, or a window's upper end, is therefore no sign that it's stable. In the other limit, if its carbon can also become graphite with no barrier, which may be too easy, the precursor alone still stops up to 650 °C in rev-vdW-DF2. Other residues, or fragments that don't reach bare C, can still shut the face, so that is no sign of stability either. In rev-vdW-DF2 at 325 to 400 °C a dose converts or removes nearly all of the main solid in the one layer within reach, so with a deeper reach it might go on. Near or below the simulated amounts of O*, DFT's layers rebuild the face or react, so their saturation is unsure, and a real face may go on reacting.", "rev-vdW-DF2": 0.0, "r²SCAN+rVV10": 0.0, "optB88-vdW": 0.0, "RPBE": 0.0}, {"member": "Ru(chd)(CO)3", "note": "Any metal from the precursor by itself grows at this compound face's rates, though it would soon cover the face, so such growth may be false. The precursor's carbon has no sink in the model's main runs, so any that stays shuts the face, and limits the growth by assumption. A lack of deposition by the precursor alone, or a window's upper end, is therefore no sign that it's stable. In the other limit, if its carbon can also become graphite with no barrier, which may be too easy, the precursor alone first goes on depositing at 425 °C in rev-vdW-DF2. Only bare C atoms and chains become graphite, so any other fragments can jam the face, and delay that by over 100 K. No calculated solid limits how fast AlH3 can leave, so that volatility is assumed.", "rev-vdW-DF2": 0.0, "r²SCAN+rVV10": 0.0, "optB88-vdW": 0.0, "RPBE": 0.0}, {"member": "Ru(dmbd)(CO)3", "note": "Any metal from the precursor by itself grows at this compound face's rates, though it would soon cover the face, so such growth may be false. The precursor's carbon has no sink in the model's main runs, so any that stays shuts the face, and limits the growth by assumption. A lack of deposition by the precursor alone, or a window's upper end, is therefore no sign that it's stable. In the other limit, if its carbon can also become graphite with no barrier, which may be too easy, the precursor alone first goes on depositing at 425 °C in rev-vdW-DF2. Only bare C atoms and chains become graphite, so any other fragments can jam the face, and delay that by over 100 K. No calculated solid limits how fast AlH3 can leave, so that volatility is assumed.", "rev-vdW-DF2": 0.0, "r²SCAN+rVV10": 0.0, "optB88-vdW": 0.0, "RPBE": 0.0}, {"member": "Ru(tmm)(CO)3", "note": "Any metal from the precursor by itself grows at this compound face's rates, though it would soon cover the face, so such growth may be false. The precursor's carbon has no sink in the model's main runs, so any that stays shuts the face, and limits the growth by assumption. A lack of deposition by the precursor alone, or a window's upper end, is therefore no sign that it's stable. In the other limit, if its carbon can also become graphite with no barrier, which may be too easy, the precursor alone first goes on depositing at 400 °C in rev-vdW-DF2. Only bare C atoms and chains become graphite, so any other fragments can jam the face, and delay that by over 100 K.", "rev-vdW-DF2": 0.0, "r²SCAN+rVV10": 0.0, "optB88-vdW": 0.0, "RPBE": 0.0}, {"member": "Ru3(CO)12", "note": "Any metal from the precursor by itself grows at this compound face's rates, though it would soon cover the face, so such growth may be false. The precursor's carbon has no sink in the model's main runs, so any that stays shuts the face, and limits the growth by assumption. A lack of deposition by the precursor alone, or a window's upper end, is therefore no sign that it's stable. In the other limit, if its carbon can also become graphite with no barrier, which may be too easy, the precursor alone first goes on depositing at 425 °C in rev-vdW-DF2. Only bare C atoms and chains become graphite, so any other fragments can jam the face, and delay that by over 100 K. No calculated solid limits how fast AlH3 can leave, so that volatility is assumed.", "rev-vdW-DF2": 0.0, "r²SCAN+rVV10": 0.0, "optB88-vdW": 0.0, "RPBE": 0.0}, {"member": "RuCl4", "note": "Any metal from the precursor by itself grows at this compound face's rates, though it would soon cover the face, so such growth may be false. RuCl3 (which is assumed to be as volatile as RuI3) leaves as fast as its vapour pressure in the model allows at 400 to 600 °C in rev-vdW-DF2; 350 to 600 °C in r²SCAN+rVV10; 425 to 650 °C in optB88-vdW. That rate is an upper bound, and the pressure can be several powers of ten off, so any etching, onset or end of growth there is unsure. Each functional takes free RuCl4 at its own lowest spin, with 0 unpaired electrons in rev-vdW-DF2, but 4 in r²SCAN+rVV10. On the face they all began from rev-vdW-DF2's spin, so one that favours another may bind it too weakly, by up to several tenths of an eV. At 50 °C in rev-vdW-DF2; 125 °C in r²SCAN+rVV10 the cycles don't settle, but swing, and their mean is given. Such swings need the model's uniform layer, and may not be real. In rev-vdW-DF2 at 275 to 400 °C a dose converts or removes nearly all of the main solid in the one layer within reach, so with a deeper reach it might go on.", "rev-vdW-DF2": 0.0, "r²SCAN+rVV10": 0.0, "optB88-vdW": 0.0, "RPBE": 0.0}, {"member": "RuCp2", "note": "The precursor's carbon has no sink in the model's main runs, so any that stays shuts the face, and limits the growth by assumption. A lack of deposition by the precursor alone, or a window's upper end, is therefore no sign that it's stable. In the other limit, if its carbon can also become graphite with no barrier, which may be too easy, the precursor alone first goes on depositing at 525 °C in rev-vdW-DF2. Only bare C atoms and chains become graphite, so any other fragments can jam the face, and delay that by over 100 K.", "rev-vdW-DF2": 0.0, "r²SCAN+rVV10": 0.0, "optB88-vdW": 0.0, "RPBE": 0.0}, {"member": "RuF5", "note": "AlF or AlF3 or RuF4 (which is assumed to be as volatile as RhF4) leaves as fast as its vapour pressure in the model allows at 100 to 150 and 375 to 475 °C in rev-vdW-DF2; 175 to 250 and 450 to 650 °C in r²SCAN+rVV10; 150 to 225 and 400 to 550 °C in optB88-vdW. That rate is an upper bound, and the pressure can be several powers of ten off, so any etching, onset or end of growth there is unsure. At 50 to 100 and 350 to 375 °C in rev-vdW-DF2; 125 and 225 °C in r²SCAN+rVV10; 200 and 375 to 400 °C in optB88-vdW the cycles don't settle, but swing, and their mean is given. Such swings need the model's uniform layer, and may not be real. In rev-vdW-DF2 at 250 and 350 to 400 °C a dose converts or removes nearly all of the main solid in the one layer within reach, so with a deeper reach it might go on. Near or below the simulated amounts of F*, DFT's layers rebuild the face or react, so their saturation is unsure, and a real face may go on reacting.", "rev-vdW-DF2": 0.0, "r²SCAN+rVV10": 0.0, "optB88-vdW": 0.0, "RPBE": 0.0}, {"member": "RuH2(PF3)4", "note": "Any metal from the precursor by itself grows at this compound face's rates, though it would soon cover the face, so such growth may be false. AlF3 leaves as fast as its vapour pressure in the model allows at 425 °C in optB88-vdW. That rate is an upper bound, and the pressure can be several powers of ten off, so any etching, onset or end of growth there is unsure.", "rev-vdW-DF2": 0.0, "r²SCAN+rVV10": 0.0, "optB88-vdW": 0.0, "RPBE": 0.0}, {"member": "RuO4", "note": "Near or below the simulated amounts of O*, DFT's layers rebuild the face or react, so their saturation is unsure, and a real face may go on reacting.", "rev-vdW-DF2": 0.0, "r²SCAN+rVV10": 0.0, "optB88-vdW": 0.0, "RPBE": 0.0}, {"member": "[RuCl2(CO)3]2", "note": "Any metal from the precursor by itself grows at this compound face's rates, though it would soon cover the face, so such growth may be false. The precursor's carbon has no sink in the model's main runs, so any that stays shuts the face, and limits the growth by assumption. A lack of deposition by the precursor alone, or a window's upper end, is therefore no sign that it's stable. In the other limit, if its carbon can also become graphite with no barrier, which may be too easy, the precursor alone first goes on depositing at 475 °C in rev-vdW-DF2. Only bare C atoms and chains become graphite, so any other fragments can jam the face, and delay that by over 100 K. No calculated solid limits how fast AlH3 can leave, so that volatility is assumed.", "rev-vdW-DF2": 0.0, "r²SCAN+rVV10": 0.0, "optB88-vdW": 0.0, "RPBE": 0.0}], "agreement": {"margin": 25.0, "all methods but RPBE": {"on_each_member's_sign": {"agree": 0, "disagree": 0, "too_close_to_tell": 16}, "on_each_pair's_order": {"agree": 0, "disagree": 0, "too_close_to_tell": 120}}, "all methods": {"on_each_member's_sign": {"agree": 0, "disagree": 0, "too_close_to_tell": 16}, "on_each_pair's_order": {"agree": 0, "disagree": 0, "too_close_to_tell": 120}}, "r²SCAN+rVV10 against rev-vdW-DF2": {"on_each_member's_sign": {"agree": 0, "disagree": 0, "too_close_to_tell": 16}, "on_each_pair's_order": {"agree": 0, "disagree": 0, "too_close_to_tell": 120}, "mean_difference": 0.0, "mean_absolute_difference_as_percent_of_the_mean_size": null, "mean_absolute_difference_in_changes_between_members_as_percent_of_their_mean_size": null}, "optB88-vdW against rev-vdW-DF2": {"on_each_member's_sign": {"agree": 0, "disagree": 0, "too_close_to_tell": 16}, "on_each_pair's_order": {"agree": 0, "disagree": 0, "too_close_to_tell": 120}, "mean_difference": 0.0, "mean_absolute_difference_as_percent_of_the_mean_size": null, "mean_absolute_difference_in_changes_between_members_as_percent_of_their_mean_size": null}, "RPBE against rev-vdW-DF2": {"on_each_member's_sign": {"agree": 0, "disagree": 0, "too_close_to_tell": 16}, "on_each_pair's_order": {"agree": 0, "disagree": 0, "too_close_to_tell": 120}, "mean_difference": 0.0, "mean_absolute_difference_as_percent_of_the_mean_size": null, "mean_absolute_difference_in_changes_between_members_as_percent_of_their_mean_size": null}}}]}